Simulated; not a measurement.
{"property": "nucleation of a metal on a surface: a small cluster, flat against heaped", "metal": "Sn", "atoms": 3, "substrate": "graphene", "series": ["Sn clusters on graphene, by the number of atoms", "Clusters of 3 atoms on graphene, by the metal", "Clusters of 3 Sn atoms, by the substrate"], "slab": "It's one free-standing layer. Its cell has 50 atoms.", "method": "Plane-wave PAW DFT, with a dipole correction, a 4×4 k-mesh and 0.05 eV of Gaussian smearing, from which the energies are extrapolated to none. r²SCAN+rVV10 (cutoff 450 eV) chose the structures. PBEsol (420 eV) and rev-vdW-DF2 (420 eV) relaxed those again wherever they give a value, with no wider search. Each of these has its own lattice constant. In the DFT code each final energy had a search for lower electronic states with collinear spins, which doesn't try every magnetic order. There is no spin–orbit, zero-point or thermal term, and no vibrations were calculated. The free atom is in each method's lowest state, which needn't be the real atom's.", "search": "The learned potentials PET-MAD-S v1.6.0 and PET-OMat-S v1.0.0 (with D3) and a third one relaxed 390 random, grown and altered starts, and any that split or came within 4.3 Å of its periodic image was dropped. r²SCAN+rVV10 at 450 eV on a 2×2 k-mesh shifted off Γ began to relax 17 of their low structures, and went on with 8, of which 3 had the full settings. A potential also chose some of the relaxations' steps, but every structure here ends on DFT's own forces (at most 0.06 eV/Å, or 0.08 in the other relaxed methods).", "definitions": "A cluster is heaped if an atom sits on top of others, or stands over 1.2 Å above one and clearly further from the slab, so an upright one counts. Any other is called flat, and can be tilted, puckered or even three-dimensional. Either may be a saddle. One under which a bond of the slab has parted counts apart, as reacted. Reactions, alloying and defects weren't searched for. But for their difference, the energies are of the lower of flat and heaped, and a positive binding is a gain.", "known_errors": "This method missed our own marks against measurements. In r²SCAN+rVV10, dimers' binding on metals had a median error of 47% (0.09 eV; always guessing the measured median gives 34%), too strong in 6 of 14, with the right sign in 10 of 11 changes over 0.1 eV. Lone atoms' binding, nearly all on metals, had a median error of 26% (0.53 eV; always guessing the measured median gives 15%), too strong in 21 of 26, with the right sign in 48 of 62 changes over 0.1 eV. Whether the flat cluster of six is the lower gave the observed wetting in 50 of 59 pairs, and wrongly said 'wets' in 9 and 'does not wet' in 0, while guessing that metals alone are wetted gets 50. No nitride, silica or passivated face was among these. A search of twice the effort from another seed, on 25 random pairs of this sort, ended over 0.1 eV lower for 8 of 129 structures and as much higher for 1 (by at most 1.2 eV, or 11% of that one's binding against free atoms). It found 6 forms that the first hadn't, and missed 3. With a denser mesh (and a metal one layer thicker) or a wider sheet, the binding per atom of 12 clusters of four against free atoms moved by at most 0.09 eV (2%). Heaped less flat moved by at most 0.11 eV (10% of its mean size), but for one case whose new search missed the lowest heap, by 2.0 eV.", "doubts": ["Some of these results are doubtful; see the notes after them."], "energies_eV": {"heaped less flat, for the whole cluster (positive if flat is lower)": {"r²SCAN+rVV10": 0.09, "PBEsol": 0.02, "rev-vdW-DF2": 0.1}, "binding per atom, against lone adatoms": {"r²SCAN+rVV10": 1.58, "PBEsol": 1.65, "rev-vdW-DF2": 1.55}, "binding of the last atom, against a lone adatom": {"r²SCAN+rVV10": 2.71, "PBEsol": 2.85, "rev-vdW-DF2": 2.61}, "binding per atom, against free atoms": {"r²SCAN+rVV10": 2.04, "PBEsol": 2.1, "rev-vdW-DF2": 2.04}}, "agreement_on_the_sign": {"heaped less flat, for the whole cluster (positive if flat is lower)": "too close to tell, as a value is within 0.05 eV of zero", "binding per atom, against lone adatoms": "all 3 methods agree"}, "changes_of_form": ["Of the heaped structures that r²SCAN+rVV10 followed, 4 became flat. So the one that is given may be barely stable, or a saddle."], "structures_in_r²SCAN+rVV10": {"surface_cell_ang": [[12.27, 0.0], [6.14, 10.63]], "flat": {"shape": "planar", "raised_atoms": 0, "distances_between_neighbours_ang": [2.83, 2.84, 2.84], "each_atom's_nearest_in_the_slab_ang": ["C 3.74", "C 3.66", "C 3.71"], "heights_over_the_clean_slab's_highest_atom_but_H_ang": [3.69, 3.6, 3.67], "largest_move_of_a_slab_atom_but_H_ang": 0.06, "bader_charge_e": 0.06, "atoms'_Hirshfeld_moments_muB": [0.7, 0.6, 0.7], "moment_of_the_cell_muB": 2.0, "work_function_eV": 4.5, "binding_within_the_cluster_lifted_off_and_frozen_eV": 5.64, "binding_of_that_frozen_cluster_to_the_slab_eV": 0.47, "distance_to_its_periodic_image_ang": 9.4, "atoms_from_its_middle_ang": ["Sn 1.40 0.85 0.04", "Sn -1.43 0.79 -0.05", "Sn 0.03 -1.64 0.02"], "nearest_slab_atoms_ang": ["C -1.16 0.55 -3.69", "C 0.06 -1.58 -3.69", "C 1.29 0.55 -3.69", "C -1.16 1.97 -3.67", "C -2.39 -0.16 -3.67", "C 1.29 1.97 -3.67", "C -1.16 -2.29 -3.67", "C 1.29 -2.29 -3.67", "C 2.52 -0.16 -3.67", "C 0.06 -0.16 -3.71"]}, "heaped": {"shape": "planar", "raised_atoms": 1, "distances_between_neighbours_ang": [2.83, 2.83, 2.85], "each_atom's_nearest_in_the_slab_ang": ["C 3.64", "C 6.04", "C 3.64"], "heights_over_the_clean_slab's_highest_atom_but_H_ang": [3.54, 5.95, 3.54], "largest_move_of_a_slab_atom_but_H_ang": 0.03, "bader_charge_e": 0.04, "atoms'_Hirshfeld_moments_muB": [0.6, 0.7, 0.6], "moment_of_the_cell_muB": 2.0, "work_function_eV": 4.44, "binding_within_the_cluster_lifted_off_and_frozen_eV": 5.64, "binding_of_that_frozen_cluster_to_the_slab_eV": 0.38, "distance_to_its_periodic_image_ang": 9.9, "atoms_from_its_middle_ang": ["Sn -1.31 0.59 -0.80", "Sn 0.14 0.24 1.61", "Sn 1.17 -0.83 -0.80"], "nearest_slab_atoms_ang": ["C -0.71 0.18 -4.37", "C 0.52 -0.52 -4.37", "C 1.74 0.18 -4.36", "C -0.71 1.60 -4.36", "C -1.94 -0.52 -4.36", "C 0.52 -1.94 -4.36", "C 2.97 -0.52 -4.35", "C -1.94 2.31 -4.35", "C -3.17 0.18 -4.35", "C 1.74 -2.65 -4.35", "C -3.17 1.60 -4.35", "C 2.97 -1.94 -4.35"]}}, "lone_adatom": {"binding_against_the_free_atom_eV": {"r²SCAN+rVV10": 0.46, "PBEsol": 0.45, "rev-vdW-DF2": 0.49}, "in_r²SCAN+rVV10": {"each_atom's_nearest_in_the_slab_ang": ["C 2.77, C 3.12, C 3.15, C 3.15"], "heights_over_the_clean_slab's_highest_atom_but_H_ang": [2.84], "largest_move_of_a_slab_atom_but_H_ang": 0.07, "bader_charge_e": 0.12, "atoms'_Hirshfeld_moments_muB": [1.6], "moment_of_the_cell_muB": 2.0, "work_function_eV": 4.05}}, "free_atom's_unpaired_electrons": {"r²SCAN+rVV10": 2.0, "PBEsol": 2.0, "rev-vdW-DF2": 2.0}, "clean_slab_in_r²SCAN+rVV10": {"work_function_eV": 4.27}, "other_runs": "Those of the lone adatom, the clean slab and the other references are in this pair's record of two atoms, and each smaller cluster's in its own.", "notes_on_the_results": {"doubts": ["The program questioned the state or energy of the free atom in PBEsol (fractionally_occupied_shell) and the free atom in rev-vdW-DF2 (fractionally_occupied_shell)."]}, "run_times": ["relaxations with a learned potential, and not DFT, 4 runs (53 atoms): 1 to 13 s each on one shared H100.", "search for a cluster's structures on the learned potential PET-MAD-S v1.6.0 (53 atoms): 228 s on 8 vCPUs (Intel Xeon).", "search for a cluster's structures on the learned potential PET-OMat-S v1.0.0 (53 atoms): 215 s on 8 vCPUs (Intel Xeon).", "r²SCAN+rVV10 points of a first look at a cluster, in the DFT code, 7 runs (53 atoms): 65 to 332 s each on 8 vCPUs (AMD EPYC, AMD EPYC 9755, Intel Xeon).", "r²SCAN+rVV10 points of a first look at a cluster (first steps chosen on PET-MAD-S v1.6.0, corrected to them), in the DFT code, 5 runs (53 atoms): 79 to 319 s each on 8 vCPUs (AMD EPYC, Intel Xeon).", "r²SCAN+rVV10 points of a first look at a cluster (first steps chosen on PET-OMat-S v1.0.0, corrected to them), in the DFT code, 5 runs (53 atoms): 67 to 160 s each on 8 vCPUs (AMD EPYC, Intel Xeon).", "r²SCAN+rVV10 points that relax a cluster (first steps chosen on PET-OMat-S v1.0.0, corrected to them), in the DFT code, 4 runs (53 atoms): 40 to 66 s each on 8 vCPUs (AMD EPYC, Intel Xeon).", "r²SCAN+rVV10 points that relax a cluster, in the DFT code, 3 runs (53 atoms): 113 to 487 s each on 8 vCPUs (AMD EPYC, Intel Xeon).", "r²SCAN+rVV10 points that relax a cluster (first steps chosen on PET-MAD-S v1.6.0, corrected to them), in the DFT code (53 atoms): 433 s on 8 vCPUs (Intel Xeon).", "r²SCAN+rVV10 points that relax a cluster, with the search for lower states (first steps chosen on PET-OMat-S v1.0.0, corrected to them), in the DFT code, 2 runs (53 atoms): 251 to 321 s each on 16 vCPUs (AMD EPYC, AMD EPYC 9R45).", "r²SCAN+rVV10 points that relax a cluster, with the search for lower states, in the DFT code (53 atoms): 775 s on 16 vCPUs (Intel Xeon).", "PBEsol points that relax a cluster, with the search for lower states (first steps chosen on PET-OMat-S v1.0.0, corrected to them), in the DFT code (53 atoms): 119 s on 16 vCPUs (AMD EPYC).", "rev-vdW-DF2 points that relax a cluster, with the search for lower states (first steps chosen on PET-OMat-S v1.0.0, corrected to them), in the DFT code (53 atoms): 164 s on 16 vCPUs (Intel Xeon).", "r²SCAN+rVV10 single points of a cluster lifted off its slab, with the search for lower states, in the DFT code, 2 runs (3 atoms): 214 to 230 s each on 8 vCPUs (AMD EPYC 9755).", "PBEsol points that relax a cluster, with the search for lower states, in the DFT code (53 atoms): 348 s on 16 vCPUs (Intel Xeon).", "rev-vdW-DF2 points that relax a cluster, with the search for lower states, in the DFT code (53 atoms): 170 s on 16 vCPUs (AMD EPYC)."]}